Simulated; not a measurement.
{"series": "Competing phases: a (110) superlattice of rock-salt MgO and ZnO, stress-free", "what_changes": "the number of planes of each", "about": "These values are gathered from the members' own records, and the series may have further members that aren't given here. A pair of members is compared in the methods that have both. The methods disagree on it if two put it in opposite orders, each by more than any stated margin, and it's otherwise too close to tell if one is within that margin. Signs are counted likewise. A percentage is null where the mean size is within the margin. Agreement between methods doesn't show that they're right.", "quantities": [{"quantity": "its energy over the compounds into which it could split, in meV per formula unit", "methods_and_checks": ["DFT in VASP at 0 K, in small ordered cells, from structures that the learned potential PET-MAD proposed. Each functional has its own relaxations, but for HSE06, which is on the r²SCAN+rVV10 structures. For such cells it has no check against measurements."], "members": [{"member": "3 and 1", "r²SCAN+rVV10": 34.3, "PBEsol": 46.7, "LDA": 44.5, "HSE06": 61.9}, {"member": "2 and 1", "r²SCAN+rVV10": 43.8, "PBEsol": 61.0, "LDA": 58.1, "HSE06": 80.7}, {"member": "1 and 1", "r²SCAN+rVV10": 68.8, "PBEsol": 95.8, "LDA": 91.3, "HSE06": 125.4}, {"member": "2 and 2", "r²SCAN+rVV10": 72.1, "PBEsol": 103.1, "LDA": 98.9, "HSE06": 128.3}], "agreement": {"margin": 1.5, "all methods": {"on_each_member's_sign": {"agree": 4, "disagree": 0}, "on_each_pair's_order": {"agree": 6, "disagree": 0}}, "PBEsol against r²SCAN+rVV10": {"on_each_member's_sign": {"agree": 4, "disagree": 0}, "on_each_pair's_order": {"agree": 6, "disagree": 0}, "mean_difference": 21.9, "mean_absolute_difference_as_percent_of_the_mean_size": 40.0, "mean_absolute_difference_in_changes_between_members_as_percent_of_their_mean_size": 47.4}, "LDA against r²SCAN+rVV10": {"on_each_member's_sign": {"agree": 4, "disagree": 0}, "on_each_pair's_order": {"agree": 6, "disagree": 0}, "mean_difference": 18.5, "mean_absolute_difference_as_percent_of_the_mean_size": 33.7, "mean_absolute_difference_in_changes_between_members_as_percent_of_their_mean_size": 41.9}, "HSE06 against r²SCAN+rVV10": {"on_each_member's_sign": {"agree": 4, "disagree": 0}, "on_each_pair's_order": {"agree": 6, "disagree": 0}, "mean_difference": 44.3, "mean_absolute_difference_as_percent_of_the_mean_size": 81.0, "mean_absolute_difference_in_changes_between_members_as_percent_of_their_mean_size": 76.8}}}]}